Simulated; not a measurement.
{"formula": "NaGdP2S6", "space_group": "P-1", "property": "magnetic ground state among collinear orders", "method": {"name": "r²SCAN", "program": "dft", "known_error": "On compounds whose moments are Gd's in our tests, it told rightly whether a magnet has a net moment or is an antiferromagnet in 74 of 88, and gave a net moment to 14 of the 68 antiferromagnets. Its competing phases and elements may have used any of our builds. Put on one zero, their energies agreed within 0.13 meV per atom in nine of ten, but about one magnetic run in fifty ended in another state."}, "notes": ["The moments are spins alone, and a site's is that within a sphere whose radius is about 0.4 of its atom's shortest bond.", "The gap in r²SCAN is typically 20 to 30% too narrow, by our tests."], "caution": "Some of these results are doubtful; see the notes after them.", "structure": {"cell": {"a": 6.966, "b": 7.205, "c": 9.188, "alpha": 87.2, "beta": 87.83, "gamma": 87.68}, "sites": [["Na", "2i", 0.0291, 0.1011, 0.2228], ["Gd", "2i", 0.4798, 0.6187, 0.2491], ["P", "2i", 0.1464, 0.5394, 0.5296], ["P", "2i", 0.4347, 0.8928, 0.9358], ["S", "2i", 0.1425, 0.5353, 0.7498], ["S", "2i", 0.1941, 0.7881, 0.4298], ["S", "2i", 0.2071, 0.8023, 0.0596], ["S", "2i", 0.3316, 0.3372, 0.4542], ["S", "2i", 0.3572, 0.3154, 0.0617], ["S", "2i", 0.3732, 0.0164, 0.7415]], "relaxed_in": "r²SCAN", "starting_structure": "a guess, made by putting other elements into another crystal's structure, and relaxing or resizing it with learned potentials"}, "values": {"magnetic_order": "ferromagnetic", "kind_of_order_is_decided_in_this_method": false, "net_moment_μB_per_formula_unit": 7.0, "magnetisation_T": 0.35, "site_moments_μB": {"Gd": 6.99}, "list_of_orders": [{"order": "spins opposed in none of the Gd–Gd pairs at 4.85 Å, none at 4.96 Å, all at 6.97 Å and none at 6.99 Å", "energy_meV_per_magnetic_atom": -0.1}, {"order": "spins opposed in none of the Gd–Gd pairs at 4.85 Å, none at 4.96 Å, all at 6.97 Å and all at 6.99 Å", "energy_meV_per_magnetic_atom": -0.1}, {"order": "spins opposed in none of the Gd–Gd pairs at 4.85 Å, none at 4.96 Å, none at 6.97 Å and all at 6.99 Å", "energy_meV_per_magnetic_atom": 0.0}, {"order": "parallel spins", "energy_meV_per_magnetic_atom": 0}, {"order": "spins opposed in all of the Gd–Gd pairs at 4.85 Å, none at 4.96 Å, none at 6.97 Å and none at 6.99 Å", "energy_meV_per_magnetic_atom": 0.1}]}, "ground_state": {"method": "r²SCAN", "program": "dft", "energy_above_hull_meV_per_atom": 0}, "notes_on_the_results": {"notes": ["By their coarse meshes of k-points, the list's energies can be several meV off.", "The lowest orders that were compared lie within 1 meV per magnetic atom of each other, so in this method the crystal would order only below about 10 K, if at all, unless other pairs of spins couple more strongly.", "The magnetic order is undecided, since the lowest states are too close to rank with confidence. One of them has opposed spins and no net moment, and the values are for another.", "No state is clearly lower than this one, of those found from 16 collinear starts. The list's distances and energies, per Gd, are from rougher runs with fewer k-points, on the structure relaxed from parallel spins. With the full k-points, and relaxed only where that promised a gain, the best other state lies 0.1 meV per Gd lower. That is so slight that parallel spins are shown by convention. In the rougher runs, an opposed order at +0.5 meV per Gd has a gap in r²SCAN that is 0.06 eV wider than parallel spins'. The list leaves out further states, from +0.1 up."]}}